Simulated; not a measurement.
{"reaction": "MoF6 + BH3 → MoHF5 + BH2F", "what": "Exchange of ligands in the gas: F on Mo changes places with H on the B of BH3.", "about": "One reaction of two uncharged molecules in the gas. The first is a precursor for atomic layer or chemical vapour deposition, a fragment of one or the product of its earlier exchanges, and the other a co-reactant, etchant, by-product or radical that it may meet. Such reactions run where doses overlap, and are only analogues of those on a surface. The reaction was listed by rule, so the same pair may react faster in another way, and its molecules may never have been made. Each is taken as a monomer, though some, such as BH3 and many of Al's, dimerise. Formulas show which atoms are joined, and no multiple bonds.", "method": {"program": "PySCF 2.15.1, in Gaussian basis sets with density fitting. Elements beyond Kr have scalar-relativistic core potentials, and lighter ones no relativity.", "search": "The learned potential OrbMol-v2 searched each molecule's shapes, conformers and spins. It sought the path from random guesses with the bonds half made, and by drawing the free molecules together, and followed each saddle down on both sides. Isomers of one complex are taken to interconvert freely.", "structures": "The lowest few forms of each molecule and the lowest path's saddles were relaxed in ωB97X-D3(BJ), in def2-TZVP with def2-SVP on C and H. So were that path's intermediates, and the reactants' complex and the deepest one where the potential binds them by over 34 kJ/mol, in one whole spin. That functional also gave the harmonic vibrations (by finite differences), the dipoles, the Mayer bond orders and the Hirshfeld charges, whose free atoms are spherical, spin-restricted Hartree–Fock ones.", "energies": "Single points on those structures in def2-TZVPD, with no counterpoise correction. ωB97M-V is the main method, and each molecule has the spin that is lowest in it. Open shells are unrestricted, and so is a singlet saddle, pair's complex or molecule with a partly filled d shell, where ωB97X-D3(BJ) finds that lower. Those states were tested for stability only in that functional, from which the others start. The d⁰ molecules of Cr, Ru and Os were tested too, unless a doubt says otherwise, but are taken as open shells only where all four functionals prefer that by 8 kJ/mol or more, since exact exchange favours it. Other singlet molecules are restricted and untested. r²SCAN has no exact exchange, and usually puts barriers too low. Spin–orbit coupling is left out, but for the levels of free O, OH and halogen atoms, which are from separate first-order PBE0 runs in our DFT code.", "CCSD(T)": "On restricted Hartree–Fock orbitals with a frozen core, in def2-TZVPP, plus MP2's change on going to def2-QZVPP. It isn't extrapolated to a complete basis. Transition metals' outer s and p shells, and the d shells of Ga to Br and In to I, are correlated in these valence bases with no counterpoise correction, which overbinds their saddles and complexes (by up to 26 kJ/mol, or 39%, in a few tests in MP2).", "thermal_terms": "Ideal gases at 1 bar, of rigid rotors with unscaled harmonic vibrations, each in one conformer. The entropy of modes under about 100 cm⁻¹ is damped by Grimme's formula. All the methods share these terms.", "rates": "Transition-state theory from the free reactants over each saddle, with Eckart's tunnelling. That is in series with their meeting, as hard spheres 5 Å across, and with the products' parting, by detailed balance with such a meeting (or for a single product, with its falling apart at kT/h). They're forward rates, in the limit of high pressure, with any complex in a steady state. An error of 10 kJ/mol changes one eightfold at 300 °C. The shared entropies' error can be tenfold too, and isn't in the spread."}, "known_errors": ["Against measurements on small molecules, ωB97M-V missed three of our five marks. Its reaction enthalpies are off by 7 kJ/mol on average (8%) in 27 cases with no transition metal, which passed, and by 20 (24%) in 14 with one, which missed. Its 16 rates of abstraction are off threefold on average, which passed. Its 12 other rates are off twentyfold, and their changes between like cases by 106%, which missed. The worst are its only two of transition metals: Ti(NMe2)4 with NH3 is ten million times too slow, for no known reason, and Fe(CO)4 with H2, which changes spin, 20,000 times too fast. Its 20 activation energies are off by 7 kJ/mol (42%), which missed. In that order CCSD(T), which lacks that Ti case, is off by 6%, 16%, elevenfold, eightfold and 21%. Four more cases have no calculated rate. Nearly all the rates are of silanes and germanes, and none is of Mo, W, Ru, Rh or Ir, nor of an exchange between centres, a silylation, an addition to an oxo or a transfer of O.", "In 47 random cases with a rate, most of them small, a separate search from other random starts gave one over ten times higher in 1 (2%), by 300,000 times, and over ten times lower in 2.", "DFT refines only the potential's lowest saddle for a stage, unless that fails. "], "molecules": {"MoF6": {"spin": "singlet", "reacting_bonds": ["Mo–F 1.82 Å, order 0.97"], "charges_e": ["Mo +1.15"], "dipole_D": 0.0, "symmetry_number": 24}, "BH3": {"spin": "singlet", "reacting_bonds": ["B–H 1.20 Å, order 0.98"], "charges_e": ["B +0.18"], "dipole_D": 0.0, "symmetry_number": 6}, "MoHF5": {"spin": "singlet", "reacting_bonds": ["Mo–H 1.65 Å, order 0.92"], "charges_e": ["Mo +1.06"], "dipole_D": 0.94, "symmetry_number": 1}, "BH2F": {"spin": "singlet", "reacting_bonds": ["B–F 1.32 Å, order 1.21"], "charges_e": ["B +0.26"], "dipole_D": 0.79, "symmetry_number": 2}}, "reaction_enthalpy_at_298_K_kJ_mol": {"ωB97M-V": -37.9, "PW6B95-D3(BJ)": -39.2, "PBE0-D3(BJ)": -34.4, "r²SCAN-D4": -10.4, "CCSD(T)": -37.8, "range": "28.8 kJ/mol, 90% of their mean size", "signs": "agree"}, "of_which_zero_point_kJ_mol": 7.1, "reaction_entropy_at_298_K_J_mol_K": 36.7, "ωB97M-V_reaction_free_energy_at_1_bar_kJ_mol": {"100 °C": -51.6, "200 °C": -54.9, "300 °C": -58.2, "400 °C": -61.3}, "paths": [{"whole_spin": "singlet", "tries": 192, "path": "The lowest found. A lower one may exist.", "stages": [{"saddle_between": "the reactants' complex and the products' complex, by descents in DFT", "imaginary_mode_cm-1": "214i", "enthalpy_over_the_free_reactants_at_298_K_kJ_mol": {"ωB97M-V": 23.5, "PW6B95-D3(BJ)": 18.7, "PBE0-D3(BJ)": 20.3, "r²SCAN-D4": 15.3, "CCSD(T)": 25.0, "range": "9.7 kJ/mol, 47% of their mean size", "signs": "agree"}, "of_which_zero_point_kJ_mol": 10.8, "entropy_at_298_K_J_mol_K": -120.2, "parting": ["Mo–F 1.89 Å, order 0.69", "B–H 1.21 Å, order 0.87"], "forming": ["Mo–H 2.70 Å, order 0.12", "B–F 1.90 Å, order 0.23"], "charge_on_the_first_reactants_atoms_e": 0.18, "structure_Å": "Mo 0.00 0.00 0.00; F -1.78 -0.12 0.34; F 0.16 -1.43 -1.09; F -0.59 0.92 -1.45; F 0.30 1.60 0.77; F 0.00 -0.96 1.55; F 1.87 -0.22 0.22; B 2.78 0.63 -1.22; H 3.37 1.44 -0.57; H 3.33 -0.35 -1.65; H 1.77 0.98 -1.78"}]}], "rates": {"°C": [100, 200, 300, 400], "log10_rate_constant_cm3_per_molecule_and_s": {"ωB97M-V": [-16.0, -15.2, -14.7, -14.3], "PW6B95-D3(BJ)": [-15.4, -14.7, -14.3, -13.9], "PBE0-D3(BJ)": [-15.6, -14.9, -14.4, -14.0], "r²SCAN-D4": [-14.9, -14.3, -14.0, -13.7], "CCSD(T)": [-16.3, -15.4, -14.8, -14.4], "range": [1.4, 1.1, 0.8, 0.7]}, "ωB97M-V_log10_chance_per_collision": [-6.8, -6.1, -5.6, -5.2], "ωB97M-V_limited_at_300_°C_by": "a saddle", "ωB97M-V_tunnelling_factor_at_the_highest_saddle": [1.0, 1.0, 1.0, 1.0]}, "run_times": ["search over shapes, conformers and spins, with the learned potential OrbMol-v2, 4 runs (4 to 7 atoms): 12 to 35 s each on 4 vCPUs (AMD EPYC).", "ωB97X-D3(BJ) relaxations and vibrations, and single points in four functionals, in PySCF, 2 runs (7 atoms): 222 to 287 s each on 8 vCPUs (AMD EPYC, Intel Xeon).", "ωB97X-D3(BJ) relaxations and vibrations, and single points in four functionals, in PySCF, 2 runs (4 atoms): 14 to 30 s each on 4 vCPUs (AMD EPYC).", "search for a reaction's path, with the learned potential OrbMol-v2, 2 runs (11 atoms): 227 to 350 s each on 16 vCPUs (AMD EPYC).", "ωB97X-D3(BJ) saddle search and vibrations, and single points in four functionals, in PySCF (11 atoms): 1,373 s on 8 vCPUs (AMD EPYC).", "CCSD(T) in a triple-zeta basis, and MP2 in that and a quadruple-zeta one, in PySCF, 2 runs (7 to 11 atoms): 585 to 1,961 s each on 16 vCPUs (AMD EPYC).", "CCSD(T) in a triple-zeta basis, and MP2 in that and a quadruple-zeta one, in PySCF, 2 runs (4 atoms): 5 to 11 s each on 4 vCPUs (AMD EPYC).", "CCSD(T) in a triple-zeta basis, and MP2 in that and a quadruple-zeta one, in PySCF (7 atoms): 765 s on 8 vCPUs (AMD EPYC)."]}